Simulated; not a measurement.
{"formula": "Fr3TlF6", "space_group": "P2_1/c", "property": "orbital make-up of the electronic states", "method": {"name": "r²SCAN, with Löwdin's projections of the states", "program": "our DFT code", "known_error": "In our tests on 61 crystals, our DFT code and VASP agreed within 0.05 eV on a centre and 1 point on a share nine times in ten, but another choice of orbitals often changes a share by 10 to 60% of itself, and typically moves a centre by 0.1 eV, or by 0.3 for an early metal's d and 0.7 for a metal's p."}, "notes": ["Our DFT code projects the states on free atoms' orbitals, made orthogonal by Löwdin's method, and our own script averages over energy, so counts and shares are approximate.", "A shell's centre is the mean energy of the middle 80% of its filled states, over all its element's atoms, and its marks are the means around their 10% and 90% points. Its count includes its share of the bonds, so a formally empty shell has one too.", "What a shell has below the lowest energy that is counted, as in the 2s bands of N, O and F, is left out, so its count can be short.", "Energies are from the valence-band top, and states are counted down to −12 eV, or −17 for Tl 6s. A shell may have gaps between its marks, so its centre is a mean and needn't be a level. Weight in a distant band can pull a mark far out, and the centre too.", "The shares of the highest filled and the lowest empty state are means over any states that are degenerate with them. Those within 0.3 eV can differ, since a flatter band nearby can outweigh that state.", "These states are calculated without spin–orbit coupling, which would split Tl 6p.", "The remaining notes are on the crystal's structure and ground state.", "Rough estimates, from structures that learned potentials relaxed, put some other structures of this formula higher, and DFT didn't calculate them.", "Nearly all the compounds of Fr from which the hull is built are copies of like elements' compounds, so a missing competing phase is likelier than usual.", "The gap of a halide in r²SCAN is typically 25 to 35% too narrow, by our tests.", "With spin–orbit coupling a gap in r²SCAN is usually too narrow, so it needn't be nearer the real one than the gap without."], "caution": "Some of these results are doubtful; see the notes after them.", "values": {"filled_shells": {"Tl 6s": {"electrons_per_atom": 0.6, "centre_eV": -4.26, "lower_mark_eV": -4.8, "upper_mark_eV": -3.5}, "Tl 6p": {"electrons_per_atom": 0.6, "centre_eV": -2.2, "lower_mark_eV": -4.1, "upper_mark_eV": -1.6}, "F 2p": {"electrons_per_atom": 5.7, "centre_eV": -1.12, "lower_mark_eV": -3.1, "upper_mark_eV": -0.4}}, "shares_within_0.3_eV_of_the_valence_band_top_percent": {"F 2p": 85, "the rest": 15}, "shares_within_0.3_eV_of_the_conduction_band_bottom_percent": {"Tl 6s": 35, "F 2p": 24, "the rest": 41}, "shares_of_the_highest_filled_state_percent": {"F 2p": 83, "the rest": 17}, "shares_of_the_lowest_empty_state_percent": {"Tl 6s": 30, "F 2p": 21, "the rest": 49}}, "structure": {"cell": {"a": 7.026, "b": 7.125, "c": 12.071, "beta": 124.7}, "sites": [["Fr", "2a", 0, 0, 0], ["Fr", "4e", 0.2626, 0.0349, 0.7517], ["Tl", "2d", 0.5, 0, 0.5], ["F", "4e", 0.206, 0.0364, 0.2915], ["F", "4e", 0.2961, 0.6805, 0.0403], ["F", "4e", 0.3822, 0.2438, 0.5554]], "relaxed_in": "r²SCAN", "starting_structure": "a guess, made by putting other elements into another crystal's structure, with its cell estimated from like compounds, by learned potentials and a fit to DFT's volumes"}, "ground_state": {"method": "r²SCAN", "program": "our DFT code", "energy_above_hull_meV_per_atom": 0, "magnetic_order": "none"}, "notes_on_the_results": {"notes": ["The rest of the states lies in shells that aren't named, such as most elements' outer s, or in no orbital, as between the atoms. At the conduction-band bottom it is so large that the named shells are a poor description. Most metals' empty p shells aren't projected on, so their neighbours' counts and shares take in part of that weight."]}, "run_times": {"this_property": ["Our DFT code, r²SCAN single point with density of states (20 atoms, 48 k-points, 384-point k-mesh for the density of states): 76 s on 16 vCPUs (Intel Xeon)."]}}